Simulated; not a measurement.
{"series": "Adsorption of SiH4 on H-ended (100) faces", "what_changes": "the semiconductor", "about": "These values are gathered from the members' own records, and the series may have further members that aren't given here. A pair of members is compared in the methods that have both. The methods disagree on it if two put it in opposite orders, each by more than any stated margin, and it's otherwise too close to tell if one is within that margin. Signs are counted likewise. A percentage is null where the mean size is within the margin. Agreement between methods doesn't show that they're right.", "quantities": [{"quantity": "adsorption energy, in eV", "methods_and_checks": ["Plane-wave PAW DFT, with one adsorbate in a periodic slab's cell. A learned potential proposed the poses, r²SCAN+rVV10 relaxed the best, and the other functionals took its lowest structure, which they relaxed again on metals and left as it was elsewhere, so another form may be lower in them. Each value is for the lowest structure found in which the adsorbate stays whole, counted from the clean slab and the free adsorbate, and is negative for binding. A member that reacted in every start, or in effect in its lowest structure, is missing. Reactions weren't searched for and no barrier was calculated, so a member with no remark on a lower product may be only metastable too. Members can also differ in their cell, as each one's coverage shows, and unlike surfaces in their slab's thickness and in how fully they're ended."], "members": [{"member": "diamond(100)-(2×1), with one H on each dimer atom", "note": "1.0 per nm²; no bond to the surface; its class is unchecked against measurements", "r²SCAN+rVV10": -0.17, "rev-vdW-DF2": -0.16, "RPBE-D3": -0.16, "HSE06-D3": -0.21, "ωB97M-V": -0.21}, {"member": "Si(100)-(2×1), with one H on each dimer atom", "note": "0.8 per nm²; no bond to the surface; its class is unchecked against measurements", "r²SCAN+rVV10": -0.19, "rev-vdW-DF2": -0.2, "RPBE-D3": -0.18, "HSE06-D3": -0.3, "ωB97M-V": -0.27}, {"member": "Si₀.₅Ge₀.₅(100)-(2×1), with one H on each dimer atom", "note": "0.8 per nm²; no bond to the surface; its class is unchecked against measurements", "r²SCAN+rVV10": -0.2, "rev-vdW-DF2": -0.2, "RPBE-D3": -0.2, "HSE06-D3": -0.31, "ωB97M-V": -0.28}, {"member": "Ge(100)-(2×1), with one H on each dimer atom", "note": "0.8 per nm²; no bond to the surface; its class is unchecked against measurements", "r²SCAN+rVV10": -0.21, "rev-vdW-DF2": -0.2, "RPBE-D3": -0.19, "HSE06-D3": -0.32, "ωB97M-V": -0.28}, {"member": "GaAs(100)-(2×2), ending in As dimers with one H each", "note": "0.8 per nm²; no bond to the surface; its class is unchecked against measurements", "r²SCAN+rVV10": -0.25, "rev-vdW-DF2": -0.23, "RPBE-D3": -0.26, "HSE06-D3": -0.38, "ωB97M-V": -0.32}, {"member": "InP(100)-(2×2), ending in P dimers with one H each", "note": "0.7 per nm²; no bond to the surface; its class is unchecked against measurements", "r²SCAN+rVV10": -0.29, "rev-vdW-DF2": -0.26, "RPBE-D3": -0.27, "HSE06-D3": -0.4, "ωB97M-V": -0.37}], "agreement": {"margin": 0.05, "all methods": {"on_each_member's_sign": {"agree": 6, "disagree": 0}, "on_each_pair's_order": {"agree": 5, "disagree": 0, "too_close_to_tell": 10}}, "rev-vdW-DF2 against r²SCAN+rVV10": {"on_each_member's_sign": {"agree": 6, "disagree": 0}, "on_each_pair's_order": {"agree": 5, "disagree": 0, "too_close_to_tell": 10}, "mean_difference": 0.01, "mean_absolute_difference_as_percent_of_the_mean_size": 6.1, "mean_absolute_difference_in_changes_between_members_as_percent_of_their_mean_size": 32.9}, "RPBE-D3 against r²SCAN+rVV10": {"on_each_member's_sign": {"agree": 6, "disagree": 0}, "on_each_pair's_order": {"agree": 6, "disagree": 0, "too_close_to_tell": 9}, "mean_difference": 0.00833, "mean_absolute_difference_as_percent_of_the_mean_size": 5.3, "mean_absolute_difference_in_changes_between_members_as_percent_of_their_mean_size": 26.6}, "HSE06-D3 against r²SCAN+rVV10": {"on_each_member's_sign": {"agree": 6, "disagree": 0}, "on_each_pair's_order": {"agree": 6, "disagree": 0, "too_close_to_tell": 9}, "mean_difference": -0.102, "mean_absolute_difference_as_percent_of_the_mean_size": 46.6, "mean_absolute_difference_in_changes_between_members_as_percent_of_their_mean_size": 57.0}, "ωB97M-V against r²SCAN+rVV10": {"on_each_member's_sign": {"agree": 6, "disagree": 0}, "on_each_pair's_order": {"agree": 5, "disagree": 0, "too_close_to_tell": 10}, "mean_difference": -0.07, "mean_absolute_difference_as_percent_of_the_mean_size": 32.1, "mean_absolute_difference_in_changes_between_members_as_percent_of_their_mean_size": 30.4}}}]}